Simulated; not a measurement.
{"property": "ideal tensile strength", "host": "InP", "host_structure": "zinc-blende", "load": "tension along [1 1 1]", "guest": "S on 1 of 8 P sites", "cell": "In8P7S", "series": ["The ideal strength of zinc-blende InP in tension along [1 1 1], with a guest on 1 of 8 P sites", "The ideal strength of zinc-blende InP in tension along [1 1 1], by its share of S on P sites"], "definition": "The crystal is stretched along [1 1 1], which is z, with its atoms and the other five stresses relaxed. The x axis is along [1 -1 0]. The guests form an ordered, neutral superlattice, whether or not so much would dissolve. Its planes of guests can set the peak, so a random solution's strength may be quite different. The ideal strength is the first peak of the true stress against the engineering strain, along a path that keeps the cell's periodicity and the symmetry that the load leaves. It is an upper bound for a crystal with no defects, and real ones usually fail far below it.", "method": "r²SCAN, PBEsol and RPBE each relaxed the crystal and followed its own path, in VASP 6.6.1 (a patched build), in a cell of 16 atoms with 216 k-points and Gaussian smearing of 0.1 eV. All values are from plane waves to 600 eV and the PAW datasets In_d_GW, P_h and S_h. Stresses were corrected for the basis's Pulay stress. An optimiser of ours relaxed whatever the load's symmetry leaves free, until what was left should change the stress by about 1% or 0.02 GPa, though a point, even the peak, can be some 6% high where the crystal is about to give way. The highest point was then nudged, within that symmetry, and relaxed again more tightly. A fall of under 2% or 0.1 GPa isn't counted as a peak. The peak is the highest calculated point, so its strain can be off by half a step, and its stress can be about 2% low. HSE06 is a single point at r²SCAN's peak, on 8 k-points. Its stress is the slope of its energy along that path, with r²SCAN's change to the finer mesh added, so it only estimates its own peak. The runs had no spin, and at the highest stress a start from parallel moments found no lower state. With no load, the cell was also relaxed from a shake, which found nothing over 0.015 eV lower. It was then relaxed with each unlike bond of the guest pulled open by 1 Å, and with two open, which found nothing over 0.01 eV lower. The pure host's path, on its own usual k-mesh, was tested near its highest stress, and further back if it was unstable there. The test took the phonons by finite displacements (Phonopy), at the 16 wavevectors of a supercell of 32 atoms with 54 k-points, and long waves in every direction from the elastic constants under that stress. It misses instabilities at other wavevectors, and any that has healed by that strain. Wavevectors are in the conventional cell's reciprocal vectors. Gaps are those on the k-mesh. There is no spin–orbit coupling, zero-point motion or temperature.", "known_errors": "Values of this sort haven't been checked against measurements. In a sample of cases, a finer k-mesh with less smearing moved most peaks by under 1%, but several metals' by up to 7%. Where a curve pauses, the mesh can also decide whether that pause counts as the first peak, and so change the value severalfold. Single points in a second code, our DFT code, on the same structures gave most peak stresses within 2%, and all over 1 GPa within 6%. Where PBEsol's peak was estimated in the same way as HSE06's, as a test, it missed that functional's own by 1% at the median, but by over 10% in a few cases. With free carriers the first slope is less certain than the peak. On the finer mesh with less smearing it rose by 6% with B in Si, though it didn't move with Si in AlN.", "doubts": ["Some of these results are doubtful; see the notes after them."], "peak_stress_GPa": {"r2SCAN": 9.61, "PBEsol": 9.58, "RPBE": 6.81, "HSE06": 9.28}, "agreement": "The methods span 2.8 GPa, or 32% of their mean size.", "strain_at_the_peak_percent": {"r2SCAN": 14.4, "PBEsol": 13.8, "RPBE": 11.2}, "how_the_path_ends": {"r2SCAN, PBEsol and RPBE": "The stress passes through a smooth peak."}, "earlier_instability": "Whether a distortion that the path forbids sets in earlier wasn't tested. In r²SCAN, in the pure host, no tested phonon or long wave is clearly unstable at a strain of 15.0%, where the stress is 99% of its highest.", "pure_host_peak_stress_on_the_same_k_points_GPa": {"r2SCAN": 12.6, "PBEsol": 12.5, "RPBE": 9.3}, "change_from_the_pure_host_percent": {"r2SCAN": -23.7, "PBEsol": -23.5, "RPBE": -26.7}, "agreement_on_the_change": "The methods agree on the sign. They span 3.2 percentage points, or 13% of their mean size.", "unstrained_crystal": {"space_group": "F-43m (216)", "conventional_cell_to_which_the_indices_refer_as_a_mean_over_the_supercell": {"r2SCAN": {"a_ang": 5.942}, "PBEsol": {"a_ang": 5.912}, "RPBE": {"a_ang": 6.064}}, "volume_that_the_guest_adds_good_to_about_1_r2SCAN_ang3": 7.5, "structure_r2SCAN": {"cell_ang": [[-4.202, -2.426, 6.861], [4.202, -2.426, 6.861], [0.0, 4.852, 6.861]], "atoms_ang": ["In 0.000 0.000 -0.062", "In 0.000 2.484 3.451", "P 0.000 2.417 6.009", "In 2.151 -1.242 3.451", "P 2.093 -1.209 6.009", "In 2.109 1.218 6.858", "P 2.093 1.209 9.428", "In -2.151 -1.242 3.451", "P -2.093 -1.209 6.009", "In -2.109 1.218 6.858", "P -2.093 1.209 9.428", "In 0.000 -2.435 6.858", "P 0.000 -2.417 9.428", "In 0.000 0.000 10.302", "P 0.000 0.000 12.865", "S 0.000 0.000 2.573"]}}, "path_r2SCAN": {"columns": ["strain_percent", "stress_GPa", "energy_meV_per_atom", "volume_change_percent", "strain_along_x_percent", "strain_along_y_percent", "the_In–S_bond_that_stretches_most_ang", "gap_eV"], "rows": ["0.0 | -0.01 | 0.0 | 0.0 | 0.0 | 0.0 | 2.635 | 0.0", "1.0 | 0.72 | 0.6 | 0.4 | -0.3 | -0.3 | 2.647 | 0.0", "2.5 | 1.9 | 3.8 | 1.1 | -0.7 | -0.7 | 2.668 | 0.0", "5.0 | 4.02 | 15.6 | 2.2 | -1.3 | -1.3 | 2.716 | 0.0", "7.5 | 6.05 | 35.7 | 3.6 | -1.8 | -1.8 | 2.783 | 0.0", "10.0 | 7.87 | 63.1 | 5.0 | -2.3 | -2.3 | 2.865 | 0.0", "12.5 | 9.33 | 96.6 | 6.7 | -2.6 | -2.6 | 2.994 | 0.0", "13.8 | 9.55 | 114.8 | 7.7 | -2.7 | -2.7 | 3.212 | 0.0", "14.4 | 9.61 | 124.0 | 8.2 | -2.7 | -2.7 | 3.314 | 0.0", "14.7 | 9.45 | 128.6 | 8.5 | -2.7 | -2.7 | 3.417 | 0.0", "15.0 | 8.77 | 133.0 | 8.9 | -2.7 | -2.7 | 3.71 | 0.0"]}, "path_PBEsol_strain_percent_and_stress_GPa": "0.0 0.01; 1.0 0.71; 2.5 1.86; 5.0 3.89; 7.5 5.89; 10.0 7.69; 12.5 9.2; 13.8 9.58; 15.0 9.39; 17.5 8.95", "path_RPBE_strain_percent_and_stress_GPa": "0.0 0.02; 1.0 0.68; 2.5 1.7; 5.0 3.46; 7.5 5.1; 10.0 6.43; 11.2 6.81; 12.5 6.69; 15.0 6.56", "at_the_highest_stress_r2SCAN": {"space_group": "R3m (160)", "stresses_xx_yy_zz_yz_xz_xy_GPa_tension_positive": [0.01, 0.01, 9.61, 0.0, 0.0, 0.0], "bonds_in_the_cell_with_their_lengths_unstrained_and_here_ang": ["1 In–S: 2.63 to 3.31", "3 In–P: 2.57 to 2.85", "1 In–P: 2.56 to 2.82", "3 In–P: 2.56 to 2.77", "6 In–P: 2.56 to 2.59", "6 In–P: 2.57 to 2.60", "3 In–P: 2.57 to 2.59", "3 In–P: 2.56 to 2.57", "3 In–S: 2.63 to 2.61", "3 In–P: 2.56 to 2.54"], "structure": {"cell_ang": [[-4.087, -2.36, 7.847], [4.087, -2.36, 7.847], [0.0, 4.719, 7.847]], "atoms_ang": ["In 0.000 0.000 -0.288", "In 0.000 2.410 4.028", "P 0.000 2.302 6.795", "In 2.087 -1.205 4.028", "P 1.993 -1.151 6.795", "In 2.067 1.194 7.908", "P 2.036 1.175 10.756", "In -2.087 -1.205 4.028", "P -1.993 -1.151 6.795", "In -2.067 1.194 7.908", "P -2.036 1.175 10.756", "In 0.000 -2.387 7.908", "P 0.000 -2.351 10.756", "In 0.000 0.000 11.843", "P 0.000 0.000 14.664", "S 0.000 0.000 3.026"]}}, "gaps_there_on_HSE06's_mesh_eV": {"HSE06": 0.0, "r2SCAN": 0.0}, "notes_on_the_results": {"doubts": ["HSE06's estimate is rough, since on its coarser k-mesh the same estimate of r²SCAN's own stress is 9% off."]}, "run_times": ["r²SCAN relaxation of the crystal, in VASP, 2 runs (2 atoms): 41 to 186 s each on 16 vCPUs (AMD EPYC, Intel Xeon).", "r²SCAN relaxations of the crystal with its guest, in VASP (16 atoms): 1,153 s on 32 vCPUs (Intel Xeon).", "r²SCAN relaxation of the crystal, in VASP, 2 runs (16 atoms): 5,206 to 9,031 s each on 32 vCPUs (AMD EPYC).", "r²SCAN relaxations along the path, in VASP, 5 runs (16 atoms): 1,101 to 2,003 s each on 32 vCPUs (AMD EPYC).", "r²SCAN relaxations along the path, in VASP, 3 runs (2 atoms): 285 to 1,299 s each on 16 vCPUs (AMD EPYC).", "r²SCAN phonons and stiffness of the unstrained crystal, in VASP (32 atoms): 2,566 s on 32 vCPUs (AMD EPYC).", "r²SCAN phonons and stiffness of the strained crystal, in VASP (32 atoms): 4,723 s on 32 vCPUs (AMD EPYC).", "r²SCAN single point at the peak, and a trial of moments, in VASP (16 atoms): 1,062 s on 32 vCPUs (Intel Xeon).", "HSE06 single point at the peak, in VASP (16 atoms): 1,595 s on 32 vCPUs (AMD EPYC).", "r²SCAN single point at the peak, in VASP (16 atoms): 52 s on 32 vCPUs (Intel Xeon).", "PBEsol relaxation of the crystal, in VASP (16 atoms): 237 s on 32 vCPUs (AMD EPYC).", "PBEsol relaxations along the path, in VASP, 3 runs (16 atoms): 311 to 1,557 s each on 32 vCPUs (AMD EPYC, Intel Xeon).", "PBEsol relaxation of the crystal, in VASP (2 atoms): 33 s on 16 vCPUs (AMD EPYC).", "PBEsol relaxations along the path, in VASP (2 atoms): 421 s on 16 vCPUs (AMD EPYC).", "RPBE relaxation of the crystal, in VASP (16 atoms): 390 s on 32 vCPUs (AMD EPYC).", "RPBE relaxations along the path, in VASP, 2 runs (16 atoms): 1,253 to 1,777 s each on 32 vCPUs (AMD EPYC, Intel Xeon).", "RPBE relaxation of the crystal, in VASP (2 atoms): 25 s on 16 vCPUs (Intel Xeon).", "RPBE relaxations along the path, in VASP (2 atoms): 306 s on 16 vCPUs (AMD EPYC)."]}